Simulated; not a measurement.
{"formula": "LaRh2Pd3", "space_group": "Cmmm", "property": "Bader charges", "method": {"name": "r²SCAN, with Bader's analysis of the density", "program": "our DFT code", "known_error": "In our tests on over 100 crystals, our DFT code's and VASP's mean charges of an element differed by 0.01 e in the median, and by about 0.3 e at most, in perchlorates, where our DFT code's match a calculation with all the electrons."}, "notes": ["A Bader charge is not an oxidation state: in a salt it's usually smaller, and in an alloy it also counts how the atoms share the space.", "Our own script averages the atoms' charges, and gives any maximum of the density on a bond between two like atoms of a non-metal or metalloid to those atoms.", "Electrons between the atoms, as in an electride, count as an atom's unless the density has a maximum there."], "structure": {"cell": {"a": 5.266, "b": 9.317, "c": 4.382}, "sites": [["La", "2a", 0, 0, 0], ["Rh", "4f", 0.25, 0.25, 0.5], ["Pd", "2c", 0.5, 0, 0.5], ["Pd", "4i", 0, 0.3299, 0]], "relaxed_in": "r²SCAN", "starting_structure": "a guess, made by putting other elements into another crystal's structure, and relaxing or resizing it with learned potentials"}, "values": {"mean_charges_e": {"La": 1.69, "Rh": -0.3, "Pd": -0.36}, "mean_basin_volumes_Å3": {"La": 20.4, "Rh": 17.9, "Pd": 17.1}}, "ground_state": {"method": "r²SCAN", "program": "our DFT code", "energy_above_hull_meV_per_atom": 84, "magnetic_order": "none"}, "run_times": {"this_property": ["Our DFT code, r²SCAN single point with Bader charges (6 atoms, 864 k-points): 61 s on 4 vCPUs (Intel Xeon)."]}}